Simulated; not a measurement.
{"property": "segregation of a dopant, solute or vacancy to a planar fault", "host": "AlN", "host_structure": "zinc-blende", "fault": "intrinsic stacking fault on (1 1 1)", "guest": "Sn on a site of Al, at a charge of +1", "series": ["Guests on sites of Al at the intrinsic stacking fault on (1 1 1) in zinc-blende AlN"], "definition": "A segregation energy is that of the cell with the guest at a site, less that with it at the reference, 12.9 Å from the fault's middle. A negative one means that the fault binds the guest. The cell has a uniform background of opposite charge, and no free carriers. The record is for this charge alone, which needn't be the stable one. The fault is polar: in r²SCAN an electron's potential energy steps by +0.516 eV across it, as the height rises towards the cation face. So a positive guest lies 0.516 eV higher anywhere below the fault, until free carriers screen the step. Its energies are shifted to count from the crystal on the other side, with the repeated cell's own field taken out. Every method takes r²SCAN's step, so they agree more than they otherwise would. ", "method": "r²SCAN in VASP 6.6.1, with plane waves and PAW, in a fixed periodic cell of 264 sites, in which the faults lie 28 Å apart and the guest 10.7 Å from its images. The learned potential PET-MAD, which knows no charge, relaxed 24 starts, with the guest or its neighbours pushed off each site. r²SCAN relaxed every atom, from each ideal site, shaken and without symmetry. It took the PAW files N, Al and Sn_d, and our own optimiser moved the atoms. Any Bader charges are critic2's, on VASP's grid, and any moments are within the PAW spheres. The plane waves had a cutoff of 500 eV, with Gaussian smearing of 0.01 eV, and energies are taken to zero width. The k-mesh was 2×2×1, shifted off Γ. Each final structure was run with and without spin, unless it had closed shells and a gap of over 0.4 eV, and the lower state kept. HSE06 and PBEsol repeated the main sites as single points on r²SCAN's structures, at 500 and 500 eV. The structures were scaled by 1.002 for PBEsol, which brings the pure host to that functional's own volume. HSE06 began from r²SCAN's spin, at the one k-point (¼, ¼, ¼) and with a coarser grid for the orbitals, and its energies add r²SCAN's change from those to its own mesh and grid. There is no spin–orbit coupling, and no vibration or temperature. Neighbours are listed out to 2.31 Å, or to 1.22 times the nearest one's distance if that is more. The clean fault's and the perfect crystal's values are from smaller cells, with their own meshes and cutoffs. VASP's warning BRMIX is harmless where it comes from starting a charged cell with neutral atoms' densities.", "known_errors": "No segregation energy has been checked against a measurement. Wider or longer cells moved ten guests' energies by 0.003 eV (3%) on average, and at most by 0.019. A search with about three times the starts, and harder shakes, changed one of 32 cases drawn at random by over 0.01 eV: an interstitial H, by 0.08. None of those guests had a lone pair. Any checks and tests that are quoted were made in another program, our DFT code, on like cells. On 33 cases in semiconductors, the two programs' segregation energies differed on average by 0.005 eV (2%) in r²SCAN and 0.004 (2%) in HSE06, and at most by 0.04 of 1.5 eV.", "segregation_energy_on_the_site_nearest_the_fault's_middle_eV": {"r2SCAN": 0.377, "HSE06": 0.373, "PBEsol": 0.37}, "agreement": "The methods agree on the sign. They span 0.007, or 2% of their mean size.", "lowest_site_near_the_fault": {"height_ang": 2.81, "segregation_energy_eV": {"r2SCAN": 0.12, "HSE06": 0.113, "PBEsol": 0.121}}, "sites": [{"height_ang": 0.31, "segregation_energy_eV": {"r2SCAN": 0.377, "HSE06": 0.373, "PBEsol": 0.37}, "r2SCAN": {"without_the_guest": {"stacking": "hexagonal", "neighbours_ang": "4 N at 1.887"}, "neighbours_ang": "4 N at 2.031", "move_off_the_site_ang": 0.0, "bader_charge_e": 2.0, "gap_on_a_mesh_that_misses_the_band_edges_eV": 4.18}}, {"height_ang": -2.19, "segregation_energy_eV": {"r2SCAN": 0.514, "HSE06": 0.509, "PBEsol": 0.499}, "r2SCAN": {"without_the_guest": {"stacking": "hexagonal", "neighbours_ang": "1 N at 1.884, 3 N at 1.890"}, "neighbours_ang": "4 N at 2.035", "move_off_the_site_ang": 0.01, "bader_charge_e": 2.0, "gap_on_a_mesh_that_misses_the_band_edges_eV": 4.01}}, {"height_ang": 2.81, "segregation_energy_eV": {"r2SCAN": 0.12, "HSE06": 0.113, "PBEsol": 0.121}, "r2SCAN": {"without_the_guest": {"stacking": "cubic", "neighbours_ang": "3 N at 1.887, 1 N at 1.895"}, "neighbours_ang": "3 N at 2.031, 1 N at 2.039", "move_off_the_site_ang": 0.0, "bader_charge_e": 2.0, "gap_on_a_mesh_that_misses_the_band_edges_eV": 4.26}}, {"height_ang": -4.71, "segregation_energy_eV": {"r2SCAN": 0.519}, "r2SCAN": {"without_the_guest": {"stacking": "cubic", "neighbours_ang": "4 N at 1.891"}, "neighbours_ang": "4 N at 2.037", "move_off_the_site_ang": 0.01, "bader_charge_e": 2.0, "gap_on_a_mesh_that_misses_the_band_edges_eV": 3.84}}, {"height_ang": -12.28, "segregation_energy_eV": {"r2SCAN": 0.517}, "r2SCAN": {"without_the_guest": {"stacking": "cubic", "neighbours_ang": "4 N at 1.891"}, "neighbours_ang": "3 N at 2.037, 1 N at 2.041", "move_off_the_site_ang": 0.0, "bader_charge_e": 2.0, "gap_on_a_mesh_that_misses_the_band_edges_eV": 3.8}}, {"height_ang": 12.9, "role": "the reference", "stands_at_eV": 0.0, "r2SCAN": {"without_the_guest": {"stacking": "cubic", "neighbours_ang": "4 N at 1.891"}, "neighbours_ang": "3 N at 2.036, 1 N at 2.041", "move_off_the_site_ang": 0.01, "bader_charge_e": 2.0, "gap_on_a_mesh_that_misses_the_band_edges_eV": 3.9}}], "clean_fault_r2SCAN": {"energy_mJ_per_m2": -166, "expansion_along_the_normal_ang": -0.045, "volume_for_each_site_ang3": 10.4}, "perfect_crystal_r2SCAN": {"space_group": "F-43m (216)", "unstrained_cell_to_which_the_indices_refer": {"a_ang": 4.368, "b_ang": 4.368, "c_ang": 4.368, "alpha": 90.0, "beta": 90.0, "gamma": 90.0}, "bulk_modulus_at_fixed_shape_and_sites_GPa": 212, "unstrained_gap_on_its_own_denser_mesh_eV": 3.94}, "structures_r2SCAN": {"about": "The atoms are those nearest the guest, in Å from it, with z along the fault's normal.", "cell_ang": [[9.265, -5.349, 0.0], [0.0, 10.698, 0.0], [0.0, 0.0, 27.693]], "at_a_height_of_0.31_ang": ["Sn 0.000 0.000 0.000", "N -1.659 -0.958 -0.674", "N 0.000 1.916 -0.674", "N 1.659 -0.958 -0.674", "N 0.002 0.000 2.032", "N -0.001 0.000 -3.108", "Al 1.573 -0.909 -2.570", "Al -1.572 -2.726 0.000", "Al -3.147 0.001 0.000", "Al -1.575 2.725 0.000", "Al -1.575 -0.909 -2.570", "Al -0.001 1.817 -2.570", "Al 1.575 2.725 0.000", "Al 3.148 0.001 0.000", "Al 1.573 -2.726 0.000", "Al -1.582 -0.915 2.566", "Al 0.002 1.829 2.566", "Al 1.586 -0.915 2.566"], "at_the_reference": ["Sn 0.000 0.000 0.000", "N 1.663 0.960 -0.679", "N 0.000 -1.920 -0.679", "N -1.663 0.960 -0.678", "N 0.000 0.000 2.041", "Al 1.571 2.730 0.005", "Al 3.150 -0.005 0.005", "Al -1.579 -2.726 0.005", "Al 1.579 -2.726 0.005", "Al -3.150 -0.005 0.005", "Al -1.571 2.730 0.005", "Al 1.571 0.907 -2.588", "Al -1.583 -0.914 2.579", "Al 1.583 -0.914 2.579", "Al 0.000 -1.814 -2.588", "Al 0.000 1.827 2.579", "Al -1.571 0.907 -2.588"]}, "run_times": ["r²SCAN relaxation of the perfect crystal, in VASP (2 atoms): 113 s on 16 vCPUs (Intel Xeon).", "r²SCAN relaxation of a fault, with single points of it and of the perfect crystal, in VASP, 2 runs (22 to 40 atoms): 637 to 1,898 s each on 32 vCPUs (AMD EPYC, Intel Xeon).", "a search of a guest's sites and forms on the learned potential PET-MAD (264 atoms): 249 s on 16 vCPUs (AMD EPYC).", "r²SCAN runs of the wide cell without a guest, in VASP, 2 runs (264 atoms): 954 to 8,122 s each on 32 vCPUs (AMD EPYC).", "r²SCAN relaxation and single point of a guest at one site, in VASP, 6 runs (264 atoms): 3,106 to 6,467 s each on 32 vCPUs (AMD EPYC, Intel Xeon).", "HSE06 single points on r²SCAN's structures, in VASP, 4 runs (264 atoms): 3,192 to 4,839 s each on 32 vCPUs (AMD EPYC).", "PBEsol search for the perfect crystal's volume, in VASP (2 atoms): 26 s on 16 vCPUs (AMD EPYC).", "PBEsol single points on r²SCAN's structures, in VASP, 4 runs (264 atoms): 346 to 707 s each on 32 vCPUs (AMD EPYC)."]}